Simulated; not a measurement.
{"property": "how strain changes a point defect's energies", "host": "polar Hf0.5Zr0.5O2 with its cations ordered", "formula": "HfZrO4", "defect": "Ga on a site of Hf paired with a vacancy of O", "symbol": "Ga_Hf–v_O", "method": "Plane-wave PAW DFT, in a supercell of 144 sites with one k-point away from Γ, Gaussian smearing of 0.01 eV and no symmetry, at 0 K and without vibrations, dispersion or spin–orbit coupling. Each charge starts from its own lowest site, structure and spin, which a search of many sites, rebonded shapes and random moves had found in r²SCAN and HSE06, without strain and with an older build. HSE06 relaxed the atoms to 0.005 eV/Å without strain, and to 0.01 at each strain of the series. DD-r²SCAN and r²SCAN each moved the atoms again, without strain. Each method has its own lattice and elastic constants, and its cutoff's middle is 510 eV in HSE06, 570 eV in DD-r²SCAN and 570 eV in r²SCAN. DD-r²SCAN is a dielectric-dependent global hybrid on r²SCAN, whose 20.5% of exact exchange is the inverse of r²SCAN's optical permittivity. Each relaxed cell was searched for lower electronic states, with an open shell's net spin held. A strained one starts from the unstrained structure and magnetic order, so another form may come lower under strain. Dipoles come from the stress less the perfect supercell's, averaged over the defect's own symmetry. Charged formation energies have Kumagai and Oba's correction, with r²SCAN's static permittivity and its slope in the strain. Their dipoles take the band edge's own slope, in place of the program's estimated offset.", "known_error": "Against measurements, and as a share of their mean size, HSE06 missed the volumes of 12 dopants in Si, Ge, GaAs and diamond by 20% on average, the pressure shifts of 16 levels in Si, Ge, GaAs and InP by 19%, and the traceless dipoles of 6 defects in Si and diamond by 26%, with every clear sign right. Most of those levels' shifts are largely the band's own. No other host was checked, and so no oxide or nitride.", "definitions": "Strain and stress are positive in tension. The conventional cell's a lies along x and its b in the plane of x and y, and tensors are listed as xx, yy, zz, yz, xz and xy. The elastic dipole is minus the formation energy's slope in the strain, with the atoms' chemical potentials fixed. The relaxation volume is that energy's slope in the pressure, where 1 Å³ is 6.24 meV/GPa. It's the crystal's change of volume at a fixed number of sites. An atom's listed neighbours are only its nearest, and may leave out bonds that are over about a tenth longer. So these volumes and the series leave out the new site that a vacancy's atom may take elsewhere, which its formation volume and enthalpy would include. A charged defect's values depend on where its electrons go, and have the Fermi level tied to the valence band's top unless they name the conduction band. Where a strain splits either edge, dipoles and slopes take its mean, while the series takes the highest valence state and the lowest conduction one. Under biaxial strain the crystal is a film on the named plane with a free face, and under uniaxial stress a bar along the named direction with free sides, both by linear elasticity. The values hold only for the printed form and its copies under the host's symmetry. Any form on an unlike site or along an unlike bond wasn't strained, though it can lie close in energy and have slopes of the other sign.", "notes": ["By the search it can also take the charge -3 and -2, at which it wasn't strained.", "All the methods share a supercell and k-point that needn't have the host's symmetry. Where an unpaired electron has nearly equal orbitals to choose from, that can pick one or turn the dipole."], "host_crystal": {"space_group": "Pc", "a_b_c_Å": {"HSE06": [5.256, 5.046, 5.072], "DD-r²SCAN": [5.242, 5.034, 5.059], "r²SCAN": [5.265, 5.051, 5.078]}, "β_in_HSE06_degrees": 90.2, "volume_per_atom_Å3": {"HSE06": 11.21, "DD-r²SCAN": 11.13, "r²SCAN": 11.25}, "bulk_modulus_GPa": {"HSE06": 215, "DD-r²SCAN": 227, "r²SCAN": 214}, "elastic_constants_in_HSE06_GPa": {"C11": 370, "C12": 141, "C13": 105, "C22": 415, "C23": 132, "C25": 3, "C33": 406, "C35": 3, "C44": 95, "C46": -2, "C55": 88, "C66": 130}, "band_gap_eV": {"HSE06": 5.63, "DD-r²SCAN": 6.36, "r²SCAN": 4.47}, "gap_under_pressure_meV_per_GPa": {"HSE06": 10.9, "DD-r²SCAN": 13.5, "r²SCAN": 13.0}, "dipole_to_add_per_unit_charge_for_the_conduction_band_in_HSE06_eV": [-0.3, 3.6, 4.3, 0.0, 0.6, 0.0]}, "states": [{"charge": 2, "net_spin_μB": 1, "structure_in_HSE06": {"point_group_within_0.04_Å": "1", "in_words": "One Ga has 5 O at 1.88 to 2.12 Å, and lies 0.26 Å from a site of Hf, which in the perfect crystal has 7 neighbours at a mean 2.15 Å. A site of O, which in the perfect crystal has 3 neighbours at a mean 2.11 Å, is empty, with 1 Hf at 2.25 Å, 1 Zr at 2.32 Å and 1 Ga at 2.33 Å from its middle. The host's other largest moves are O by 0.43 Å, O by 0.39 Å and O by 0.32 Å. The largest moments, in μB, are 0.81 on O.", "nearest_atoms_Å": ["Ga -0.90 -0.59 0.45", "O -2.20 -1.43 1.51", "O -0.16 0.69 1.68", "O 0.20 -1.40 -0.92", "O -1.63 1.02 -0.48", "O 0.40 -1.83 1.58", "Hf 1.87 2.43 0.40", "Zr 1.53 -0.50 -2.41", "O 3.23 1.14 -0.51"]}, "Bader_charges_and_volumes_in_HSE06": "Ga +2.03 e and 7.6 Å³; the perfect host's Hf +2.78 e and 9.7 Å³; the perfect host's O -1.38 e and 11.9 Å³; the perfect host's Zr +2.74 e and 9.8 Å³", "elastic_dipole_eV": {"HSE06": [-1.9, -7.8, -1.1, 2.2, -1.2, 1.1], "DD-r²SCAN": [-3.1, -8.5, -1.6, 2.1, -1.4, 1.0], "r²SCAN": [-3.0, -7.4, -1.7, 2.1, -1.3, 1.1]}, "relaxation_volume_Å3": {"HSE06": -2.4, "DD-r²SCAN": -2.9, "r²SCAN": -2.9}, "relaxation_volume_with_the_Fermi_level_at_the_conduction_band_Å3": {"HSE06": 1.0, "DD-r²SCAN": 1.4, "r²SCAN": 1.3}, "slopes_of_the_formation_energy": {"meV_per_%_of_biaxial_strain": {"(0 0 1)": {"HSE06": 90, "DD-r²SCAN": 106, "r²SCAN": 94}}, "meV_per_%_of_strain_under_uniaxial_stress": {"[1 0 0]": {"HSE06": -5, "DD-r²SCAN": 3, "r²SCAN": 5}}}}, {"charge": 1, "net_spin_μB": 0, "structure_in_HSE06": {"point_group_within_0.1_Å": "1", "in_words": "One Ga has 4 O at 1.88 to 1.96 Å, and lies 0.22 Å from a site of Hf, which in the perfect crystal has 7 neighbours at a mean 2.15 Å. A site of O, which in the perfect crystal has 3 neighbours at a mean 2.11 Å, is empty, with 1 Hf at 2.28 Å, 1 Zr at 2.30 Å and 1 Ga at 2.33 Å from its middle. The host's other largest moves are O by 0.47 Å, O by 0.32 Å and O by 0.31 Å.", "nearest_atoms_Å": ["Ga -0.97 -0.50 0.39", "O -1.62 1.06 -0.45", "O -2.12 -1.50 1.52", "O -0.13 0.53 1.82", "O 0.23 -1.43 -0.84", "Hf 1.96 2.36 0.44", "Zr 1.59 -0.59 -2.34", "O 3.32 1.05 -0.47"]}, "Bader_charges_and_volumes_in_HSE06": "Ga +2.02 e and 7.9 Å³", "elastic_dipole_eV": {"HSE06": [-4.1, -6.5, -2.5, 1.9, 0.4, 2.1], "DD-r²SCAN": [-5.1, -6.8, -2.7, 1.8, 0.1, 2.0], "r²SCAN": [-4.3, -5.9, -2.3, 1.6, 0.0, 2.0]}, "relaxation_volume_Å3": {"HSE06": -3.1, "DD-r²SCAN": -3.3, "r²SCAN": -3.0}, "relaxation_volume_with_the_Fermi_level_at_the_conduction_band_Å3": {"HSE06": -1.4, "DD-r²SCAN": -1.2, "r²SCAN": -0.9}, "slopes_of_the_formation_energy": {"meV_per_%_of_biaxial_strain": {"(0 0 1)": {"HSE06": 91, "DD-r²SCAN": 103, "r²SCAN": 87}}, "meV_per_%_of_strain_under_uniaxial_stress": {"[1 0 0]": {"HSE06": 18, "DD-r²SCAN": 26, "r²SCAN": 21}}}}, {"charge": -1, "net_spin_μB": 0, "structure_in_HSE06": {"point_group_within_0.1_Å": "1", "in_words": "One Ga has 2 O at 1.99 to 2.12 Å and 1 O at 2.31 Å, and lies 0.76 Å from a site of Hf, which in the perfect crystal has 7 neighbours at a mean 2.15 Å. A site of O, which in the perfect crystal has 3 neighbours at a mean 2.11 Å, is empty, with 1 Ga at 1.48 Å, 1 Hf at 2.24 Å and 1 Zr at 2.25 Å from its middle.", "nearest_atoms_Å": ["Ga 0.26 -0.53 0.44", "O 1.13 -0.14 2.19", "O -0.78 -2.06 1.47", "Hf -2.08 1.55 0.34", "Zr 0.36 1.57 -2.35", "O 2.33 -0.10 -0.48"]}, "Bader_charges_and_volumes_in_HSE06": "Ga +0.87 e and 16.8 Å³", "elastic_dipole_eV": {"HSE06": [0.2, 0.3, 4.9, 2.0, 0.0, -1.3], "DD-r²SCAN": [-0.7, -0.5, 4.2, 2.2, 0.2, -1.6], "r²SCAN": [-0.3, -0.2, 4.5, 1.9, 0.1, -1.4]}, "relaxation_volume_Å3": {"HSE06": 1.4, "DD-r²SCAN": 0.8, "r²SCAN": 1.1}, "relaxation_volume_with_the_Fermi_level_at_the_conduction_band_Å3": {"HSE06": -0.4, "DD-r²SCAN": -1.4, "r²SCAN": -1.0}, "slopes_of_the_formation_energy": {"meV_per_%_of_biaxial_strain": {"(0 0 1)": {"HSE06": 24, "DD-r²SCAN": 37, "r²SCAN": 32}}, "meV_per_%_of_strain_under_uniaxial_stress": {"[1 0 0]": {"HSE06": 7, "DD-r²SCAN": 13, "r²SCAN": 10}}}}], "levels": [{"transition": "(+2/+1)", "notes": ["In r²SCAN it lies outside the gap."], "above_the_valence_band_eV": {"HSE06": 0.52, "DD-r²SCAN": 0.94, "r²SCAN": -0.15}, "growth_of_its_distance_from_the_valence_band_meV_per_GPa": {"HSE06": -4, "DD-r²SCAN": -3, "r²SCAN": -1}, "growth_of_its_distance_from_the_conduction_band_meV_per_GPa": {"HSE06": 15, "DD-r²SCAN": 16, "r²SCAN": 14}}, {"transition": "(+1/-1)", "notes": ["These charges' lowest forms are different centres, on unlike sites, along unlike axes or with their parts exchanged. So this level and its shifts hold only if the defect can move from one to the other."], "above_the_valence_band_eV": {"HSE06": 3.75, "DD-r²SCAN": 4.18, "r²SCAN": 2.94}, "growth_of_its_distance_from_the_valence_band_meV_per_GPa": {"HSE06": 14, "DD-r²SCAN": 13, "r²SCAN": 13}, "growth_of_its_distance_from_the_conduction_band_meV_per_GPa": {"HSE06": -3, "DD-r²SCAN": 1, "r²SCAN": 0}}], "agreement_of_the_methods": "Each of the defect's volumes and slopes has 3 methods. Of the 14 that aren't close to zero, they agree on every sign, and their range is a median 27% of the largest size. They agree on the order of the charges' volumes.", "series_in_HSE06": {"hydrostatic_pressure": {"volume_change_%": [-1.5, 0.0, 1.5], "pressure_GPa": [3.38, 0.0, -3.06], "band_gap_eV": [5.668, 5.627, 5.598], "charge_+2": {"change_in_formation_energy_meV": [-62, 0, 31], "the_same_at_the_conduction_band_meV": [21, 0, -26], "mean_distance_from_Ga_to_its_4_nearest_O_Å": [1.931, 1.933, 1.936], "mean_distance_from_an_empty_site_of_O_to_its_neighbours_Å": [2.286, 2.302, 2.317]}, "charge_+1": {"change_in_formation_energy_meV": [-71, 0, 51], "the_same_at_the_conduction_band_meV": [-30, 0, 22], "mean_distance_from_Ga_to_its_4_nearest_O_Å": [1.922, 1.923, 1.924], "mean_distance_from_an_empty_site_of_O_to_its_neighbours_Å": [2.287, 2.3, 2.313]}, "charge_-1": {"change_in_formation_energy_meV": [13, 0, -42], "mean_distance_from_Ga_to_its_2_nearest_O_Å": [2.082, 2.054, 2.025], "mean_distance_from_an_empty_site_of_O_to_its_neighbours_Å": [1.963, 1.989, 2.016]}, "(+2/+1)_above_the_valence_band_eV": [0.508, 0.517, 0.537], "(+1/-1)_between_different_centres_above_the_valence_band_eV": [3.791, 3.749, 3.703]}, "biaxial_strain_on_(0 0 1)": {"strain_%": [-2.0, -1.0, 0.0, 1.0, 2.0], "stress_GPa": [-10.21, -4.89, 0.0, 4.36, 8.01], "volume_change_per_unit_strain": 1.42, "band_gap_eV": [5.648, 5.638, 5.627, 5.625, 5.643], "rise_of_the_valence_top_beyond_its_mean_slope_meV": [0, -1, 0, -4, -19], "charge_+2": {"change_in_formation_energy_meV": [-249, -110, 0, 63, 67], "the_same_at_the_conduction_band_meV": [-206, -87, 0, 60, 99], "mean_distance_from_Ga_to_its_4_nearest_O_Å": [1.927, 1.931, 1.933, 1.933, 1.934], "mean_distance_from_an_empty_site_of_O_to_its_neighbours_Å": [2.265, 2.284, 2.302, 2.317, 2.331]}, "charge_+1": {"change_in_formation_energy_meV": [-247, -109, 0, 68, 84], "the_same_at_the_conduction_band_meV": [-225, -97, 0, 66, 101], "mean_distance_from_Ga_to_its_4_nearest_O_Å": [1.92, 1.923, 1.923, 1.921, 1.917], "mean_distance_from_an_empty_site_of_O_to_its_neighbours_Å": [2.268, 2.285, 2.3, 2.314, 2.328]}, "charge_-1": {"change_in_formation_energy_meV": [-165, -54, 0, -2, -40], "mean_distance_from_Ga_to_its_2_nearest_O_Å": [2.082, 2.086, 2.054, 2.023, 2.016], "mean_distance_from_an_empty_site_of_O_to_its_neighbours_Å": [1.958, 1.969, 1.989, 2.007, 2.019]}, "(+2/+1)_above_the_valence_band_eV": [0.519, 0.518, 0.517, 0.522, 0.535], "(+1/-1)_between_different_centres_above_the_valence_band_eV": [3.79, 3.777, 3.749, 3.714, 3.687]}, "uniaxial_stress_along_[1 0 0]": {"strain_%": [-1.0, 0.0, 1.0], "stress_GPa": [-3.24, 0.0, 2.98], "volume_change_per_unit_strain": 0.55, "band_gap_eV": [5.607, 5.627, 5.648], "charge_+2": {"change_in_formation_energy_meV": [-4, 0, -13], "the_same_at_the_conduction_band_meV": [-43, 0, 29], "mean_distance_from_Ga_to_its_4_nearest_O_Å": [1.935, 1.933, 1.931], "mean_distance_from_an_empty_site_of_O_to_its_neighbours_Å": [2.294, 2.302, 2.308]}, "charge_+1": {"change_in_formation_energy_meV": [-27, 0, 9], "the_same_at_the_conduction_band_meV": [-47, 0, 31], "mean_distance_from_Ga_to_its_4_nearest_O_Å": [1.926, 1.923, 1.92], "mean_distance_from_an_empty_site_of_O_to_its_neighbours_Å": [2.293, 2.3, 2.305]}, "charge_-1": {"change_in_formation_energy_meV": [-17, 0, -2], "mean_distance_from_Ga_to_its_2_nearest_O_Å": [2.091, 2.054, 2.03], "mean_distance_from_an_empty_site_of_O_to_its_neighbours_Å": [1.973, 1.989, 1.999]}, "(+2/+1)_above_the_valence_band_eV": [0.494, 0.517, 0.54], "(+1/-1)_between_different_centres_above_the_valence_band_eV": [3.754, 3.749, 3.744]}}, "run_times": ["HSE06 relaxation and search for lower states of the perfect supercell, in the DFT code (144 atoms): 38 s on one H100.", "HSE06 relaxation and search for lower states, in the DFT code, 3 runs (143 atoms): 41 to 46 s each on one H100.", "HSE06 relaxations and searches for lower states under strain of the perfect supercell, in the DFT code, 2 runs (144 atoms): 71 to 140 s each on one H200.", "HSE06 relaxations and searches for lower states under strain of the perfect supercell, in the DFT code (144 atoms): 72 s on one H100.", "HSE06 relaxations and searches for lower states under strain, in the DFT code, 3 runs (143 atoms): 263 to 438 s each on one H100.", "DD-r²SCAN relaxation and search for lower states of the perfect supercell, in the DFT code (144 atoms): 51 s on one H100.", "DD-r²SCAN relaxation and search for lower states, in the DFT code, 3 runs (143 atoms): 57 to 62 s each on one H100.", "r²SCAN relaxation and search for lower states of the perfect supercell, in the DFT code (144 atoms): 185 s on 8 vCPUs (AMD EPYC).", "r²SCAN relaxation and search for lower states, in the DFT code, 3 runs (143 atoms): 598 to 683 s each on 8 vCPUs (AMD EPYC, Intel Xeon)."]}